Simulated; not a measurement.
{"formula": "CaRh6SiP3", "space_group": "P-6m2", "property": "plasma frequency and Fermi velocity", "method": {"name": "r²SCAN", "program": "The DFT code and BoltzTraP2 26.3.1", "known_error": "In our tests on 28 metals, its plasma frequencies missed the measured ones by 13% in the median and were mostly too high, most of all in the magnets Fe and FeSn, at 1.7 and 2.6 times the measured."}, "notes": ["BoltzTraP2 interpolated the bands from 273 irreducible k-points. The sums over the Fermi surface are at 300 K, without spin–orbit coupling. The plasma frequency is Drude's, unscreened. All electrons are taken to have one mean free path λ, which isn't calculated. Correlations that make electrons heavier are left out."], "structure": {"cell": {"a": 7.004, "c": 3.662}, "sites": [["Ca", "1a", 0, 0, 0], ["Rh", "3j", 0.5358, 0.4642, 0], ["Rh", "3k", 0.198, 0.802, 0.5], ["Si", "1c", "1/3", "2/3", 0], ["P", "3k", 0.8107, 0.1893, 0.5]], "relaxed_in": "r²SCAN", "starting_structure": "a guess, made by putting other elements into another crystal's structure, and relaxing or resizing it with learned potentials"}, "values": {"plasma_frequency_eV": 3.0, "rms_fermi_velocity_1e5_m_per_s": 3.32, "resistivity_times_mean_free_path_1e-16_ohm_m2": 19.7, "lowest_plasma_frequency_eV": 2.7, "highest_plasma_frequency_eV": 3.14, "resistivity_times_mean_free_path_along_best_axis_1e-16_ohm_m2": 18.5, "resistivity_times_mean_free_path_along_worst_axis_1e-16_ohm_m2": 22.9}, "ground_state": {"method": "r²SCAN", "program": "dft", "energy_above_hull_meV_per_atom": 1, "magnetic_order": "none"}, "notes_on_the_results": {"notes": ["The plasma frequency is 3.14 eV in the ab plane and 2.70 along c, with a root mean square of 3.00. On their own k-mesh, these sums have 0.44 states per eV and atom at the Fermi level.", "The resistivity times λ is 18.5 × 10⁻¹⁶ Ω m² in the ab plane and 22.9 along c, with a harmonic mean of 19.7."]}, "run_times": {"this_property": ["r²SCAN single point with band energies (11 atoms, 396 k-points, bands at 56 k-points): 24 s on 4 vCPUs (AMD EPYC).", "r²SCAN single point with band energies, 4 runs (11 atoms, 396 k-points): from 12 s (bands at 273 k-points) to 26 s (bands at 320 k-points) on 16 vCPUs (AMD EPYC), summing to 74 s.", "BoltzTraP2, band interpolation and Boltzmann transport, 3 runs (11 atoms, 5 bands): from 4 s (56 irreducible k-points) to 5 s (273 irreducible k-points) on 4 vCPUs (AMD EPYC), summing to 13 s.", "Together these used 22 vCPU-minutes."]}}